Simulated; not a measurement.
{"formula": "Fr2NaScF6", "space_group": "Fm-3m", "property": "electric field gradients and quadrupole couplings", "method": {"name": "r²SCAN", "program": "dft", "known_error": "In our tests on 74 crystals, 83 quadrupole couplings of various elements lay typically 10% from the measured ones, and within 25% four times in five, though small ones can be far off."}, "notes": ["The gradients are for atoms at rest. Vzz is the tensor's principal value of largest size.", "The values leave out spin–orbit coupling.", "The remaining notes are on the crystal's structure and ground state.", "Nearly all the compounds of Fr from which the hull is built are copies of like elements' compounds, so a missing competing phase is likelier than usual.", "The gap of a halide in r²SCAN is typically 25 to 35% too narrow, by our tests.", "With spin–orbit coupling a gap in r²SCAN is usually too narrow, so it needn't be nearer the real one than the gap without."], "structure": {"cell": {"a": 8.962}, "sites": [["Fr", "8c", 0.25, 0.25, 0.25], ["Na", "4a", 0, 0, 0], ["Sc", "4b", 0.5, 0.5, 0.5], ["F", "24e", 0.2725, 0, 0]], "relaxed_in": "r²SCAN", "starting_structure": "a guess, made by putting other elements into another crystal's structure, with its cell estimated from like compounds, by learned potentials and a fit to DFT's volumes"}, "values": {"sites": {"Fr": {"Vzz_1e21_V_per_m2": 0.0}, "Na": {"Vzz_1e21_V_per_m2": 0.0}, "Sc": {"Vzz_1e21_V_per_m2": 0.0}, "F": {"Vzz_1e21_V_per_m2": 3.26, "asymmetry": 0.0, "Vzz_axis": "along ⟨100⟩ (towards a neighbouring Sc)"}}}, "ground_state": {"method": "r²SCAN", "program": "dft", "energy_above_hull_meV_per_atom": 0, "magnetic_order": "none"}, "notes_on_the_results": {"notes": ["Among the atoms of F, Vzz lies along 3 different directions.", "By Löwdin's projections, F's p orbital along the axis of Vzz holds 1.87 electrons, and the two across it 1.93 each on average. These counts move charge from anions to cations, so they compare only between sites with like neighbours, and to about 0.03 electron. In our tests an imbalance of under 0.2 electron followed the gradient poorly."]}, "run_times": {"this_property": ["r²SCAN single point with electric field gradients (10 atoms, 6×6×6 k-mesh): 13 s on 4 vCPUs (Intel Xeon).", "r²SCAN single point (10 atoms, 6×6×6 k-mesh): 15 s on 4 vCPUs (Intel Xeon).", "Together these used 1.9 vCPU-minutes."]}}